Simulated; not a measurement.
{"series": "Diffusion of C in place of Si, with one Si vacancy, along grain boundaries of WSi2 (C11b)", "what_changes": "the boundary", "about": "These values are gathered from the members' own records, and the series may have further members that aren't given here. A pair of members is compared in the methods that have both. The methods disagree on it if two put it in opposite orders, each by more than any stated margin, and it's otherwise too close to tell if one is within that margin. Signs are counted likewise. A percentage is null where the mean size is within the margin. Agreement between methods doesn't show that they're right.", "quantities": [{"quantity": "migration barrier in the easiest direction, in eV", "methods_and_checks": ["r²SCAN forms and saddles in the DFT code, from a learned potential's search, with the other methods as single points on those structures, scaled to their own lattices. They're at 0 K, with one defect in a small periodic cell. Each migration barrier counts from the lowest state in its own cell, so a boundary that binds the mover can have a higher one than the crystal and still carry more. A migration barrier leaves out the cost of forming the defect. Antisites weren't sought beside a guest, while one of the host's own defects stands for any small group that was found with that atom less or more. Too few measurements could be compared to pass or fail our migration barriers in conducting compounds. The mean error of r²SCAN was 1.56 eV for 3 loosely measured activation energies of guests in films of TiN (205% of their size, with all of ours too high). Such measurements disagree widely, and a film may have open gaps between its grains."], "members": [{"member": "(103)[010] symmetric tilt boundary", "r²SCAN": 2.23, "PBEsol": 2.09, "RPBE": 2.0}, {"member": "(211) twin boundary", "r²SCAN": 1.52, "PBEsol": 1.63, "RPBE": 1.48}, {"member": "(112)[1-10] symmetric tilt boundary", "r²SCAN": 2.66, "PBEsol": 2.71, "RPBE": 2.54}, {"member": "(114)[1-10] symmetric tilt boundary", "r²SCAN": 1.6, "PBEsol": 1.55, "RPBE": 1.58}], "agreement": {"margin": 0.05, "all methods": {"on_each_member's_sign": {"agree": 4, "disagree": 0}, "on_each_pair's_order": {"agree": 5, "disagree": 1}}, "PBEsol against r²SCAN": {"on_each_member's_sign": {"agree": 4, "disagree": 0}, "on_each_pair's_order": {"agree": 5, "disagree": 1}, "mean_difference": -0.0075, "mean_absolute_difference_as_percent_of_the_mean_size": 4.4, "mean_absolute_difference_in_changes_between_members_as_percent_of_their_mean_size": 21.0}, "RPBE against r²SCAN": {"on_each_member's_sign": {"agree": 4, "disagree": 0}, "on_each_pair's_order": {"agree": 6, "disagree": 0}, "mean_difference": -0.103, "mean_absolute_difference_as_percent_of_the_mean_size": 5.1, "mean_absolute_difference_in_changes_between_members_as_percent_of_their_mean_size": 17.5}}}, {"quantity": "segregation energy of the lowest state, in eV (negative where it's bound)", "methods_and_checks": [{"for": ["(103)[010] symmetric tilt boundary", "(211) twin boundary", "(114)[1-10] symmetric tilt boundary"], "about": "r²SCAN forms and saddles in the DFT code, from a learned potential's search, with the other methods as single points on those structures, scaled to their own lattices. They're at 0 K, with one defect in a small periodic cell. Each migration barrier counts from the lowest state in its own cell, so a boundary that binds the mover can have a higher one than the crystal and still carry more. A migration barrier leaves out the cost of forming the defect. Antisites weren't sought beside a guest, while one of the host's own defects stands for any small group that was found with that atom less or more. Too few measurements could be compared to pass or fail our migration barriers in conducting compounds. The mean error of r²SCAN was 1.56 eV for 3 loosely measured activation energies of guests in films of TiN (205% of their size, with all of ours too high). Such measurements disagree widely, and a film may have open gaps between its grains. The perfect crystal's energy, from which a segregation energy counts, is corrected to a cell of 432 sites, by a method's own change there, or else by that of r²SCAN (or RPBE, for RPBE+D4). In MoSi2 and WSi2 a defect's energy can converge slowly with the cell's size. So a weak binding's sign may differ at a lower coverage. "}, {"for": ["(112)[1-10] symmetric tilt boundary"], "about": "r²SCAN forms and saddles in the DFT code, from a learned potential's search, with the other methods as single points on those structures, scaled to their own lattices. They're at 0 K, with one defect in a small periodic cell. Each migration barrier counts from the lowest state in its own cell, so a boundary that binds the mover can have a higher one than the crystal and still carry more. A migration barrier leaves out the cost of forming the defect. Antisites weren't sought beside a guest, while one of the host's own defects stands for any small group that was found with that atom less or more. Too few measurements could be compared to pass or fail our migration barriers in conducting compounds. The mean error of r²SCAN was 1.56 eV for 3 loosely measured activation energies of guests in films of TiN (205% of their size, with all of ours too high). Such measurements disagree widely, and a film may have open gaps between its grains. In MoSi2 and WSi2 a defect's energy can converge slowly with the cell's size. So a weak binding's sign may differ at a lower coverage. For Si sites at this twin the two cells' errors mostly cancel, so the perfect crystal's usual cell is kept. "}], "members": [{"member": "(103)[010] symmetric tilt boundary", "r²SCAN": -2.63, "PBEsol": -2.34, "RPBE": -2.32}, {"member": "(211) twin boundary", "r²SCAN": -1.31, "PBEsol": -1.29, "RPBE": -1.08}, {"member": "(112)[1-10] symmetric tilt boundary", "r²SCAN": -3.46, "PBEsol": -3.69, "RPBE": -3.24}, {"member": "(114)[1-10] symmetric tilt boundary", "r²SCAN": -3.18, "PBEsol": -3.19, "RPBE": -2.97}], "agreement": {"margin": 0.05, "all methods": {"on_each_member's_sign": {"agree": 4, "disagree": 0}, "on_each_pair's_order": {"agree": 6, "disagree": 0}}, "PBEsol against r²SCAN": {"on_each_member's_sign": {"agree": 4, "disagree": 0}, "on_each_pair's_order": {"agree": 6, "disagree": 0}, "mean_difference": 0.0175, "mean_absolute_difference_as_percent_of_the_mean_size": 5.2, "mean_absolute_difference_in_changes_between_members_as_percent_of_their_mean_size": 22.7}, "RPBE against r²SCAN": {"on_each_member's_sign": {"agree": 4, "disagree": 0}, "on_each_pair's_order": {"agree": 6, "disagree": 0}, "mean_difference": 0.242, "mean_absolute_difference_as_percent_of_the_mean_size": 9.2, "mean_absolute_difference_in_changes_between_members_as_percent_of_their_mean_size": 4.4}}}, {"quantity": "migration barrier in the easiest direction less the perfect crystal's, in eV", "methods_and_checks": ["r²SCAN forms and saddles in the DFT code, from a learned potential's search, with the other methods as single points on those structures, scaled to their own lattices. They're at 0 K, with one defect in a small periodic cell. Each migration barrier counts from the lowest state in its own cell, so a boundary that binds the mover can have a higher one than the crystal and still carry more. A migration barrier leaves out the cost of forming the defect. Antisites weren't sought beside a guest, while one of the host's own defects stands for any small group that was found with that atom less or more. Too few measurements could be compared to pass or fail our migration barriers in conducting compounds. The mean error of r²SCAN was 1.56 eV for 3 loosely measured activation energies of guests in films of TiN (205% of their size, with all of ours too high). Such measurements disagree widely, and a film may have open gaps between its grains."], "members": [{"member": "(103)[010] symmetric tilt boundary", "r²SCAN": 0.5, "PBEsol": 0.17, "RPBE": 0.22}, {"member": "(211) twin boundary", "r²SCAN": -0.21, "PBEsol": -0.29, "RPBE": -0.31}, {"member": "(112)[1-10] symmetric tilt boundary", "r²SCAN": 0.93, "PBEsol": 0.79, "RPBE": 0.76}, {"member": "(114)[1-10] symmetric tilt boundary", "r²SCAN": -0.13, "PBEsol": -0.38, "RPBE": -0.21}], "agreement": {"margin": 0.05, "all methods": {"on_each_member's_sign": {"agree": 4, "disagree": 0}, "on_each_pair's_order": {"agree": 5, "disagree": 1}}, "PBEsol against r²SCAN": {"on_each_member's_sign": {"agree": 4, "disagree": 0}, "on_each_pair's_order": {"agree": 5, "disagree": 1}, "mean_difference": -0.2, "mean_absolute_difference_as_percent_of_the_mean_size": 45.2, "mean_absolute_difference_in_changes_between_members_as_percent_of_their_mean_size": 21.2}, "RPBE against r²SCAN": {"on_each_member's_sign": {"agree": 4, "disagree": 0}, "on_each_pair's_order": {"agree": 6, "disagree": 0}, "mean_difference": -0.158, "mean_absolute_difference_as_percent_of_the_mean_size": 35.6, "mean_absolute_difference_in_changes_between_members_as_percent_of_their_mean_size": 16.5}}}, {"quantity": "activation energy of that mover's dilute flux in the easiest direction less the perfect crystal's, in eV (with the segregation energy counted)", "methods_and_checks": [{"for": ["(103)[010] symmetric tilt boundary", "(114)[1-10] symmetric tilt boundary"], "about": "r²SCAN forms and saddles in the DFT code, from a learned potential's search, with the other methods as single points on those structures, scaled to their own lattices. They're at 0 K, with one defect in a small periodic cell. Each migration barrier counts from the lowest state in its own cell, so a boundary that binds the mover can have a higher one than the crystal and still carry more. A migration barrier leaves out the cost of forming the defect. Antisites weren't sought beside a guest, while one of the host's own defects stands for any small group that was found with that atom less or more. Too few measurements could be compared to pass or fail our migration barriers in conducting compounds. The mean error of r²SCAN was 1.56 eV for 3 loosely measured activation energies of guests in films of TiN (205% of their size, with all of ours too high). Such measurements disagree widely, and a film may have open gaps between its grains. The perfect crystal's energy, from which a segregation energy counts, is corrected to a cell of 432 sites, by a method's own change there, or else by that of r²SCAN (or RPBE, for RPBE+D4). In MoSi2 and WSi2 a defect's energy can converge slowly with the cell's size. So a weak binding's sign may differ at a lower coverage. "}, {"for": ["(112)[1-10] symmetric tilt boundary"], "about": "r²SCAN forms and saddles in the DFT code, from a learned potential's search, with the other methods as single points on those structures, scaled to their own lattices. They're at 0 K, with one defect in a small periodic cell. Each migration barrier counts from the lowest state in its own cell, so a boundary that binds the mover can have a higher one than the crystal and still carry more. A migration barrier leaves out the cost of forming the defect. Antisites weren't sought beside a guest, while one of the host's own defects stands for any small group that was found with that atom less or more. Too few measurements could be compared to pass or fail our migration barriers in conducting compounds. The mean error of r²SCAN was 1.56 eV for 3 loosely measured activation energies of guests in films of TiN (205% of their size, with all of ours too high). Such measurements disagree widely, and a film may have open gaps between its grains. In MoSi2 and WSi2 a defect's energy can converge slowly with the cell's size. So a weak binding's sign may differ at a lower coverage. For Si sites at this twin the two cells' errors mostly cancel, so the perfect crystal's usual cell is kept. "}], "members": [{"member": "(103)[010] symmetric tilt boundary", "r²SCAN": -2.12, "PBEsol": -2.17, "RPBE": -2.1}, {"member": "(112)[1-10] symmetric tilt boundary", "r²SCAN": -2.53, "PBEsol": -2.9, "RPBE": -2.48}, {"member": "(114)[1-10] symmetric tilt boundary", "r²SCAN": -3.31, "PBEsol": -3.56, "RPBE": -3.18}], "agreement": {"margin": 0.05, "all methods": {"on_each_member's_sign": {"agree": 3, "disagree": 0}, "on_each_pair's_order": {"agree": 3, "disagree": 0}}, "PBEsol against r²SCAN": {"on_each_member's_sign": {"agree": 3, "disagree": 0}, "on_each_pair's_order": {"agree": 3, "disagree": 0}, "mean_difference": -0.223, "mean_absolute_difference_as_percent_of_the_mean_size": 8.4, "mean_absolute_difference_in_changes_between_members_as_percent_of_their_mean_size": 26.9}, "RPBE against r²SCAN": {"on_each_member's_sign": {"agree": 3, "disagree": 0}, "on_each_pair's_order": {"agree": 3, "disagree": 0}, "mean_difference": 0.0667, "mean_absolute_difference_as_percent_of_the_mean_size": 2.5, "mean_absolute_difference_in_changes_between_members_as_percent_of_their_mean_size": 9.2}}}]}